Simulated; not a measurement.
{"formula": "CaMn6P4", "space_group": "P-6m2", "property": "a calculation that gave no result", "of": {"calculation": "magnetocrystalline anisotropy", "settings": {"functional": "r2SCAN", "self-consistent": false}}, "method": {"name": "magnetocrystalline anisotropy, for the crystal as relaxed in r²SCAN", "program": "dft"}, "notes": ["The remaining notes are on the crystal's structure and ground state.", "r²SCAN can give a metal moments that are too large, or that the real one lacks, and can choose the wrong order.", "r²SCAN's large moments on Mn made several metals' volumes over 5% too large in our tests."], "caution": "The crystal's structure or ground state is in some doubt; see the notes after the results.", "structure": {"cell": {"a": 7.164, "c": 3.622}, "sites": [["Ca", "1a", 0, 0, 0], ["Mn", "3j", 0.5377, 0.4623, 0], ["Mn", "3k", 0.2039, 0.7961, 0.5], ["P", "1c", "1/3", "2/3", 0], ["P", "3k", 0.8208, 0.1792, 0.5]], "relaxed_in": "r²SCAN", "starting_structure": "a guess, made by putting other elements into a known structure and scaling its cell"}, "ground_state": {"method": "r²SCAN", "program": "dft", "energy_above_hull_meV_per_atom": 84, "magnetic_order": "ferrimagnetic"}, "notes_on_the_results": {"notes": ["The anisotropy is not settled, since the spins' response to spin–orbit coupling comes out unstable. An unstable response may be the method's fault, or the calculated collinear order may be no minimum.", "The remaining notes are on the crystal's structure and ground state.", "A non-collinear magnetic order, of which none was calculated, is likely to be lower.", "In its magnetic order, a distortion strains the crystal by up to 0.6% and shifts atoms by up to 0.03 Å, which is averaged out in the structure that is given."]}, "run_times": {"this_calculation": ["r²SCAN single point with force-theorem magnetic anisotropy, stopped by an error, 3 runs (11 atoms, 250 k-points, spin-polarised): 53 s to 2.0 min each on 16 vCPUs (AMD EPYC), summing to 4.0 min."]}}